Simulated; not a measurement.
{"reaction": "Rh(EtCp)(CO)2 + O → Rh(cyclo[C(CHCH3)CHCHCHCH])(CO)2 + OH", "what": "Abstraction in the gas: O takes H from C.", "abbreviations": {"EtCp": "ethylcyclopentadienyl, C7H9"}, "about": "One reaction of two uncharged molecules in the gas. The first is a precursor for atomic layer or chemical vapour deposition, a fragment of one or the product of its earlier exchanges, and the other a co-reactant, etchant, by-product or radical that it may meet. Such reactions run where doses overlap, and are only analogues of those on a surface. The reaction was listed by rule, so the same pair may react faster in another way, and its molecules may never have been made. Each is taken as a monomer, though some, such as BH3 and many of Al's, dimerise. Formulas show which atoms are joined, and no multiple bonds.", "method": {"program": "PySCF 2.15.1, in Gaussian basis sets with density fitting. Elements beyond Kr have scalar-relativistic core potentials, and lighter ones no relativity.", "search": "The learned potential OrbMol-v2 searched each molecule's shapes, conformers and spins. It sought the path from random guesses with the bonds half made, and by drawing the free molecules together, and followed each saddle down on both sides. Isomers of one complex are taken to interconvert freely.", "structures": "The lowest few forms of each molecule and the lowest path's saddles were relaxed in ωB97X-D3(BJ), in def2-TZVP with def2-SVP on C and H. So were that path's intermediates, and the reactants' complex and the deepest one where the potential binds them by over 34 kJ/mol, in one whole spin. That functional also gave the harmonic vibrations (by finite differences), the dipoles, the Mayer bond orders and the Hirshfeld charges, whose free atoms are spherical, spin-restricted Hartree–Fock ones.", "energies": "Single points on those structures in def2-TZVPD, with no counterpoise correction. ωB97M-V is the main method, and each molecule has the spin that is lowest in it. Open shells are unrestricted, and so is a singlet saddle, pair's complex or molecule with a partly filled d shell, where ωB97X-D3(BJ) finds that lower. Those states were tested for stability only in that functional, from which the others start. The d⁰ molecules of Cr, Ru and Os were tested too, unless a doubt says otherwise, but are taken as open shells only where all four functionals prefer that by 8 kJ/mol or more, since exact exchange favours it. Other singlet molecules are restricted and untested. r²SCAN has no exact exchange, and usually puts barriers too low. Spin–orbit coupling is left out, but for the levels of free O, OH and halogen atoms, which are from separate first-order PBE0 runs in our DFT code.", "thermal_terms": "Ideal gases at 1 bar, of rigid rotors with unscaled harmonic vibrations, each in one conformer. The entropy of modes under about 100 cm⁻¹ is damped by Grimme's formula. All the methods share these terms.", "rates": "Transition-state theory from the free reactants over each saddle, with Eckart's tunnelling. That is in series with their meeting, as hard spheres 5 Å across, and with the products' parting, by detailed balance with such a meeting (or for a single product, with its falling apart at kT/h). They're forward rates, in the limit of high pressure, with any complex in a steady state. An error of 10 kJ/mol changes one eightfold at 300 °C. The shared entropies' error can be tenfold too, and isn't in the spread."}, "known_errors": ["Against measurements on small molecules, ωB97M-V missed three of our five marks. Its reaction enthalpies are off by 7 kJ/mol on average (8%) in 27 cases with no transition metal, which passed, and by 20 (24%) in 14 with one, which missed. Its 16 rates of abstraction are off threefold on average, which passed. Its 12 other rates are off twentyfold, and their changes between like cases by 106%, which missed. The worst are its only two of transition metals: Ti(NMe2)4 with NH3 is ten million times too slow, for no known reason, and Fe(CO)4 with H2, which changes spin, 20,000 times too fast. Its 20 activation energies are off by 7 kJ/mol (42%), which missed. In that order CCSD(T), which lacks that Ti case, is off by 6%, 16%, elevenfold, eightfold and 21%. Four more cases have no calculated rate. Nearly all the rates are of silanes and germanes, and none is of Mo, W, Ru, Rh or Ir, nor of an exchange between centres, a silylation, an addition to an oxo or a transfer of O.", "In 47 random cases with a rate, most of them small, a separate search from other random starts gave one over ten times higher in 1 (2%), by 300,000 times, and over ten times lower in 2.", "DFT refines only the potential's lowest saddle for a stage, unless that fails. "], "molecules": {"Rh(EtCp)(CO)2": {"spin": "singlet", "reacting_bonds": ["C–H 1.10 Å, order 0.94"], "charges_e": ["Rh +0.21", "C -0.07"], "dipole_D": 2.66, "symmetry_number": 1}, "O": {"spin": "triplet", "dipole_D": 0.0, "symmetry_number": 1}, "Rh(cyclo[C(CHCH3)CHCHCHCH])(CO)2": {"spin": "doublet", "charges_e": ["Rh +0.21"], "dipole_D": 2.26, "symmetry_number": 1}, "OH": {"spin": "doublet", "reacting_bonds": ["O–H 0.98 Å, order 0.99"], "charges_e": ["O -0.17"], "dipole_D": 1.75, "symmetry_number": 1}}, "reaction_enthalpy_at_298_K_kJ_mol": {"ωB97M-V": -60.3, "PW6B95-D3(BJ)": -69.3, "PBE0-D3(BJ)": -72.6, "r²SCAN-D4": -93.2, "range": "32.9 kJ/mol, 45% of their mean size", "signs": "agree"}, "of_which_zero_point_kJ_mol": -15.8, "reaction_entropy_at_298_K_J_mol_K": 32.7, "ωB97M-V_reaction_free_energy_at_1_bar_kJ_mol": {"100 °C": -72.4, "200 °C": -75.7, "300 °C": -79.1, "400 °C": -82.5}, "paths": [{"whole_spin": "triplet", "tries": 176, "path": "The lowest found. A lower one may exist.", "stages": [{"saddle_between": "the reactants' complex and the products' complex, by descents on the potential, whose saddle is like this one", "imaginary_mode_cm-1": "1618i", "enthalpy_over_the_free_reactants_at_298_K_kJ_mol": {"ωB97M-V": -37.9, "PW6B95-D3(BJ)": -48.8, "PBE0-D3(BJ)": -51.3, "r²SCAN-D4": -86.6, "range": "48.7 kJ/mol, 87% of their mean size", "signs": "agree"}, "of_which_zero_point_kJ_mol": -13.9, "entropy_at_298_K_J_mol_K": -129.6, "parting": ["C–H 1.29 Å, order 0.55"], "forming": ["O–H 1.23 Å, order 0.44"], "other_bonds_between_the_two": ["Rh–O 2.39 Å, order 0.49"], "charge_on_the_first_reactants_atoms_e": 0.33, "spin_on_them": 0.95, "structure_Å": "Rh 0.00 0.00 0.00; C -3.09 -2.09 2.04; H -3.94 -2.67 1.67; H -3.38 -1.02 2.00; H -2.92 -2.36 3.10; C -1.86 -2.34 1.19; H -1.66 -3.41 1.00; H -2.12 -1.87 0.02; C -0.63 -1.60 1.53; C -0.56 -0.30 2.13; H -1.39 0.23 2.60; C 0.82 0.14 2.16; H 1.19 1.06 2.60; C 1.58 -0.82 1.47; H 2.65 -0.79 1.28; C 0.67 -1.86 1.02; H 0.96 -2.75 0.47; C 0.65 -0.23 -1.76; O 1.03 -0.41 -2.82; C -0.87 1.62 -0.43; O -1.43 2.59 -0.67; O -1.96 -1.04 -0.88"}], "lowest_complexes_found": [{"what": "the products' complex", "enthalpy_over_the_free_reactants_at_298_K_kJ_mol": {"ωB97M-V": -133.6, "PW6B95-D3(BJ)": -136.9, "PBE0-D3(BJ)": -134.5, "r²SCAN-D4": -171.3, "range": "37.7 kJ/mol, 26% of their mean size", "signs": "agree"}, "entropy_at_298_K_J_mol_K": -99.3, "parting": ["C–H 4.46 Å, order 0.00"], "forming": ["O–H 0.97 Å, order 0.97"], "other_bonds_between_the_two": ["Rh–O 2.26 Å, order 0.66"], "charge_on_the_first_reactants_atoms_e": 0.46, "spin_on_them": 1.68}, {"what": "the reactants' complex", "enthalpy_over_the_free_reactants_at_298_K_kJ_mol": {"ωB97M-V": -63.6, "PW6B95-D3(BJ)": -65.0, "PBE0-D3(BJ)": -59.4, "r²SCAN-D4": -83.4, "range": "24.0 kJ/mol, 35% of their mean size", "signs": "agree"}, "entropy_at_298_K_J_mol_K": -117.7, "parting": ["C–H 1.10 Å, order 0.92"], "forming": ["O–H 2.60 Å, order 0.00"], "other_bonds_between_the_two": ["Rh–O 2.28 Å, order 0.61"], "charge_on_the_first_reactants_atoms_e": 0.32, "spin_on_them": 0.64}]}], "rates": {"°C": [100, 200, 300, 400], "log10_rate_constant_cm3_per_molecule_and_s": {"ωB97M-V": [-9.3, -9.3, -9.6, -9.8], "PW6B95-D3(BJ)": [-9.2, -9.2, -9.2, -9.3], "PBE0-D3(BJ)": [-9.2, -9.2, -9.2, -9.3], "r²SCAN-D4": [-9.2, -9.2, -9.2, -9.1], "range": [0.1, 0.1, 0.4, 0.7]}, "ωB97M-V_log10_chance_per_collision": [0.0, -0.1, -0.4, -0.7], "ωB97M-V_limited_at_300_°C_by": "a saddle", "ωB97M-V_tunnelling_factor_at_the_highest_saddle": [1.0, 1.0, 1.0, 1.0]}, "doubts": ["Some of these results are doubtful; see the notes after them."], "notes_on_the_results": {"doubts": ["Its highest saddle lies below the free reactants in electronic energy, where transition-state theory overstates the rate. No barrier was sought on the way into the complex before it."]}, "run_times": ["search over shapes, conformers and spins, with the learned potential OrbMol-v2, 3 runs (2 to 21 atoms): 9 to 160 s each on 4 vCPUs (AMD EPYC, Intel Xeon).", "ωB97X-D3(BJ) relaxations and vibrations, and single points in four functionals, in PySCF, 2 runs (20 to 21 atoms): 4,668 to 8,826 s each on 8 vCPUs (AMD EPYC).", "ωB97X-D3(BJ) relaxations and vibrations, and single points in four functionals, in PySCF, 2 runs (1 to 2 atoms): 5 to 7 s each on 4 vCPUs (AMD EPYC).", "search for a reaction's path, with the learned potential OrbMol-v2, 2 runs (22 atoms): 815 to 1,020 s each on 16 vCPUs (AMD EPYC).", "ωB97X-D3(BJ) saddle search and vibrations, and single points in four functionals, in PySCF (22 atoms): 2,888 s on 16 vCPUs (AMD EPYC).", "ωB97X-D3(BJ) relaxation of a complex, its vibrations, and single points in four functionals, in PySCF, 2 runs (22 atoms): 2,801 to 4,369 s each on 16 vCPUs (AMD EPYC)."]}